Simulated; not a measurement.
{"formula": "RaSi7P10", "space_group": "P1", "property": "electric field gradients and quadrupole couplings", "method": {"name": "r²SCAN", "program": "dft", "known_error": "In our tests on 74 crystals, 83 quadrupole couplings of various elements lay typically 10% from the measured ones, and within 25% four times in five, though small ones can be far off."}, "notes": ["The gradients are for atoms at rest. Vzz is the tensor's principal value of largest size. A site's number counts its element's sites in the structure's order.", "We haven't compared a gradient at Ra with measurement, so the known error doesn't cover it.", "The values leave out spin–orbit coupling.", "The remaining notes are on the crystal's structure and ground state.", "Nearly all the compounds of Ra from which the hull is built are copies of like elements' compounds, so a missing competing phase is likelier than usual."], "caution": "Some of these results are doubtful; see the notes after them.", "values": {"sites": {"Ra": {"Vzz_1e21_V_per_m2": -10.3, "asymmetry": 0.76}, "Si1": {"Vzz_1e21_V_per_m2": 0.44, "asymmetry": 0.96}, "Si2": {"Vzz_1e21_V_per_m2": -2.58, "asymmetry": 0.31}, "Si3": {"Vzz_1e21_V_per_m2": -2.63, "asymmetry": 0.41}, "Si4": {"Vzz_1e21_V_per_m2": -0.7, "asymmetry": 0.96}, "Si5": {"Vzz_1e21_V_per_m2": -2.62, "asymmetry": 0.36}, "Si6": {"Vzz_1e21_V_per_m2": -2.5, "asymmetry": 0.56}, "Si7": {"Vzz_1e21_V_per_m2": -0.31, "asymmetry": 0.82}, "P1": {"Vzz_1e21_V_per_m2": -7.18, "asymmetry": 0.16, "Vzz_axis": "at 66° to its shortest bond (to Si)"}, "P2": {"Vzz_1e21_V_per_m2": -6.08, "asymmetry": 0.19, "Vzz_axis": "at 62° to its shortest bond (to Si)"}, "P3": {"Vzz_1e21_V_per_m2": -6.68, "asymmetry": 0.29, "Vzz_axis": "at 73° to its shortest bond (to Si)"}, "P4": {"Vzz_1e21_V_per_m2": -5.72, "asymmetry": 0.13, "Vzz_axis": "at 66° to its shortest bond (to Si)"}, "P5": {"Vzz_1e21_V_per_m2": -7.64, "asymmetry": 0.58, "Vzz_axis": "at 86° to its shortest bond (to Si)"}, "P6": {"Vzz_1e21_V_per_m2": -7.38, "asymmetry": 0.72, "Vzz_axis": "at 82° to its shortest bond (to Si)"}, "P7": {"Vzz_1e21_V_per_m2": -6.56, "asymmetry": 0.13, "Vzz_axis": "at 69° to its shortest bond (to Si)"}, "P8": {"Vzz_1e21_V_per_m2": -6.55, "asymmetry": 0.17, "Vzz_axis": "at 72° to its shortest bond (to Si)"}, "P9": {"Vzz_1e21_V_per_m2": -7.04, "asymmetry": 0.11, "Vzz_axis": "at 66° to its shortest bond (to Si)"}, "P10": {"Vzz_1e21_V_per_m2": -6.76, "asymmetry": 0.07, "Vzz_axis": "at 70° to its shortest bond (to Si)"}}}, "structure": {"cell": {"a": 6.238, "b": 8.198, "c": 8.234, "alpha": 106.83, "beta": 98.68, "gamma": 105.33}, "sites": [["Ra", "1a", -0.0109, -0.0012, -0.0034], ["Si", "1a", 0.0329, 0.8234, 0.4453], ["Si", "1a", 0.2283, 0.5846, 0.0857], ["Si", "1a", 0.4059, 0.2982, 0.7364], ["Si", "1a", 0.4786, 0.6421, 0.5205], ["Si", "1a", 0.5609, 0.01, 0.3611], ["Si", "1a", 0.6576, 0.3827, 0.1703], ["Si", "1a", 0.9377, 0.4638, 0.6165], ["P", "1a", 0.0939, 0.3579, 0.815], ["P", "1a", 0.1999, 0.7242, 0.6416], ["P", "1a", 0.271, 0.0898, 0.4563], ["P", "1a", 0.3467, 0.4333, 0.2516], ["P", "1a", 0.4431, 0.8426, 0.0831], ["P", "1a", 0.5376, 0.1706, 0.911], ["P", "1a", 0.6561, 0.5514, 0.7212], ["P", "1a", 0.747, 0.905, 0.5531], ["P", "1a", 0.8253, 0.2541, 0.3469], ["P", "1a", 0.9111, 0.6366, 0.1644]], "relaxed_in": "r²SCAN", "starting_structure": "a guess, made by putting other elements into another crystal's structure, with its cell estimated from like compounds, by learned potentials and a fit to DFT's volumes"}, "ground_state": {"method": "r²SCAN", "program": "dft", "energy_above_hull_meV_per_atom": 0, "magnetic_order": "none"}, "notes_on_the_results": {"notes": ["By Löwdin's projections, P1's p orbital along the axis of Vzz holds 1.47 electrons, and the two across it 1.11 each on average; P5's p orbital along the axis of Vzz holds 1.53 electrons, and the two across it 1.14 each on average; P6's p orbital along the axis of Vzz holds 1.52 electrons, and the two across it 1.14 each on average. These counts move charge from anions to cations, so they compare only between sites with like neighbours, and to about 0.03 electron. In our tests such counts followed large changes of a gradient, but not always those of about 10%.", "Where the asymmetry is near 1, Vzz's sign and axis say little.", "The remaining notes are on the crystal's structure and ground state.", "At its size, the gap in r²SCAN is typically 20 to 40% too narrow, by our tests, and can be under half the real one."]}, "run_times": {"this_property": ["r²SCAN single point with electric field gradients (18 atoms, 120 k-points): 37 s on 16 vCPUs (Intel Xeon).", "r²SCAN single point (18 atoms, 120 k-points): 40 s on 16 vCPUs (Intel Xeon).", "Together these used 21 vCPU-minutes."]}}